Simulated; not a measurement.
{"reaction": "Ga(CH3)3 + CH3C(O)OH → Ga(CH3C(O)O)(CH3)2 + CH4", "what": "Protolysis in the gas: the CH3C(O)O of CH3C(O)OH takes the place of CH3 on Ga, and that leaves with its H.", "abbreviations": {"CH3C(O)O": "acetate"}, "about": "One reaction of two uncharged molecules in the gas. The first is a precursor for atomic layer or chemical vapour deposition, a fragment of one or the product of its earlier exchanges, and the other a co-reactant, etchant, by-product or radical that it may meet. Such reactions run where doses overlap, and are only analogues of those on a surface. The reaction was listed by rule, so the same pair may react faster in another way, and its molecules may never have been made. Each is taken as a monomer, though some, such as BH3 and many of Al's, dimerise. Formulas show which atoms are joined, and no multiple bonds.", "method": {"program": "PySCF 2.15.1, in Gaussian basis sets with density fitting. Elements beyond Kr have scalar-relativistic core potentials, and lighter ones no relativity.", "search": "The learned potential OrbMol-v2 searched each molecule's shapes, conformers and spins. It sought the path from random guesses with the bonds half made, and by drawing the free molecules together, and followed each saddle down on both sides. Isomers of one complex are taken to interconvert freely.", "structures": "The lowest few forms of each molecule and the lowest path's saddles were relaxed in ωB97X-D3(BJ), in def2-TZVP with def2-SVP on C and H. So were that path's intermediates, and the reactants' complex and the deepest one where the potential binds them by over 34 kJ/mol, in one whole spin. That functional also gave the harmonic vibrations (by finite differences), the dipoles, the Mayer bond orders and the Hirshfeld charges, whose free atoms are spherical, spin-restricted Hartree–Fock ones.", "energies": "Single points on those structures in def2-TZVPD, with no counterpoise correction. ωB97M-V is the main method, and each molecule has the spin that is lowest in it. Open shells are unrestricted, and so is a singlet saddle, pair's complex or molecule with a partly filled d shell, where ωB97X-D3(BJ) finds that lower. Those states were tested for stability only in that functional, from which the others start. The d⁰ molecules of Cr, Ru and Os were tested too, unless a doubt says otherwise, but are taken as open shells only where all four functionals prefer that by 8 kJ/mol or more, since exact exchange favours it. Other singlet molecules are restricted and untested. r²SCAN has no exact exchange, and usually puts barriers too low. Spin–orbit coupling is left out, but for the levels of free O, OH and halogen atoms, which are from separate first-order PBE0 runs in our DFT code.", "CCSD(T)": "On restricted Hartree–Fock orbitals with a frozen core, in def2-TZVPP, plus MP2's change on going to def2-QZVPP. It isn't extrapolated to a complete basis. Transition metals' outer s and p shells, and the d shells of Ga to Br and In to I, are correlated in these valence bases with no counterpoise correction, which overbinds their saddles and complexes (by up to 26 kJ/mol, or 39%, in a few tests in MP2).", "thermal_terms": "Ideal gases at 1 bar, of rigid rotors with unscaled harmonic vibrations, each in one conformer. The entropy of modes under about 100 cm⁻¹ is damped by Grimme's formula. All the methods share these terms.", "rates": "Transition-state theory from the free reactants over each saddle, with Eckart's tunnelling. That is in series with their meeting, as hard spheres 5 Å across, and with the products' parting, by detailed balance with such a meeting (or for a single product, with its falling apart at kT/h). They're forward rates, in the limit of high pressure, with any complex in a steady state. An error of 10 kJ/mol changes one eightfold at 300 °C. The shared entropies' error can be tenfold too, and isn't in the spread."}, "known_errors": ["Against measurements on small molecules, ωB97M-V missed three of our five marks. Its reaction enthalpies are off by 7 kJ/mol on average (8%) in 27 cases with no transition metal, which passed, and by 20 (24%) in 14 with one, which missed. Its 16 rates of abstraction are off threefold on average, which passed. Its 12 other rates are off twentyfold, and their changes between like cases by 106%, which missed. The worst are its only two of transition metals: Ti(NMe2)4 with NH3 is ten million times too slow, for no known reason, and Fe(CO)4 with H2, which changes spin, 20,000 times too fast. Its 20 activation energies are off by 7 kJ/mol (42%), which missed. In that order CCSD(T), which lacks that Ti case, is off by 6%, 16%, elevenfold, eightfold and 21%. Four more cases have no calculated rate. Nearly all the rates are of silanes and germanes, and none is of Mo, W, Ru, Rh or Ir, nor of an exchange between centres, a silylation, an addition to an oxo or a transfer of O.", "In 47 random cases with a rate, most of them small, a separate search from other random starts gave one over ten times higher in 1 (2%), by 300,000 times, and over ten times lower in 2.", "DFT refines only the potential's lowest saddle for a stage, unless that fails. "], "molecules": {"Ga(CH3)3": {"spin": "singlet", "reacting_bonds": ["Ga–C 1.97 Å, order 1.03"], "charges_e": ["Ga +0.52"], "dipole_D": 0.0, "symmetry_number": 6}, "CH3C(O)OH": {"spin": "singlet", "reacting_bonds": ["H–O 0.97 Å, order 0.95"], "dipole_D": 1.77, "symmetry_number": 1}, "Ga(CH3C(O)O)(CH3)2": {"spin": "singlet", "reacting_bonds": ["Ga–O 2.04 Å, order 0.51; summed over that group's 2 donor atoms, 1.01"], "charges_e": ["Ga +0.53"], "dipole_D": 0.77, "symmetry_number": 2}, "CH4": {"spin": "singlet", "reacting_bonds": ["H–C 1.10 Å, order 1.00"], "dipole_D": 0.0, "symmetry_number": 12}}, "reaction_enthalpy_at_298_K_kJ_mol": {"ωB97M-V": -159.5, "PW6B95-D3(BJ)": -162.9, "PBE0-D3(BJ)": -154.0, "r²SCAN-D4": -167.1, "CCSD(T)": -162.4, "range": "13.1 kJ/mol, 8% of their mean size", "signs": "agree"}, "of_which_zero_point_kJ_mol": 0.1, "reaction_entropy_at_298_K_J_mol_K": -43.5, "ωB97M-V_reaction_free_energy_at_1_bar_kJ_mol": {"100 °C": -143.4, "200 °C": -139.1, "300 °C": -134.7, "400 °C": -130.3}, "paths": [{"whole_spin": "singlet", "tries": 128, "path": "The lowest found. A lower one may exist.", "stages": [{"saddle_between": "the reactants' complex and the products' complex, by descents on the potential, whose saddle is like this one", "imaginary_mode_cm-1": "1189i", "enthalpy_over_the_free_reactants_at_298_K_kJ_mol": {"ωB97M-V": -30.6, "PW6B95-D3(BJ)": -26.6, "PBE0-D3(BJ)": -38.8, "r²SCAN-D4": -52.2, "CCSD(T)": -30.5, "range": "25.6 kJ/mol, 72% of their mean size", "signs": "agree"}, "of_which_zero_point_kJ_mol": -3.8, "entropy_at_298_K_J_mol_K": -177.7, "parting": ["Ga–C 2.17 Å, order 0.59", "H–O 1.22 Å, order 0.47"], "forming": ["Ga–O 2.00 Å, order 0.51", "H–C 1.43 Å, order 0.46"], "charge_on_the_first_reactants_atoms_e": 0.02, "structure_Å": "Ga 0.00 0.00 0.00; C 1.42 -0.71 -1.17; H 2.00 0.10 -1.62; H 0.99 -1.31 -1.98; H 2.11 -1.35 -0.60; C -1.42 1.09 -1.23; H -2.18 1.58 -0.60; H -0.57 1.79 -1.33; H -1.81 1.02 -2.26; C 0.14 1.07 1.64; H 0.61 2.04 1.44; H -0.85 1.24 2.08; H 0.76 0.55 2.40; C -2.61 -3.35 0.04; H -2.86 -3.87 -0.89; H -1.99 -3.98 0.69; H -3.55 -3.11 0.57; C -1.90 -2.05 -0.26; O -1.02 -1.63 0.54; O -2.25 -1.41 -1.30; H -1.72 -0.31 -1.23"}], "lowest_complexes_found": [{"what": "the reactants' complex", "enthalpy_over_the_free_reactants_at_298_K_kJ_mol": {"ωB97M-V": -56.6, "PW6B95-D3(BJ)": -50.2, "PBE0-D3(BJ)": -55.1, "r²SCAN-D4": -62.0, "range": "11.8 kJ/mol, 21% of their mean size", "signs": "agree"}, "entropy_at_298_K_J_mol_K": -161.0, "parting": ["Ga–C 2.02 Å, order 0.91", "H–O 0.98 Å, order 0.90"], "forming": ["Ga–O 2.17 Å, order 0.30", "H–C 2.05 Å, order 0.10"], "charge_on_the_first_reactants_atoms_e": -0.18}]}], "rates": {"°C": [100, 200, 300, 400], "log10_rate_constant_cm3_per_molecule_and_s": {"ωB97M-V": [-11.4, -12.1, -12.5, -12.8], "PW6B95-D3(BJ)": [-12.0, -12.5, -12.9, -13.1], "PBE0-D3(BJ)": [-10.3, -11.2, -11.8, -12.1], "r²SCAN-D4": [-9.5, -9.9, -10.6, -11.1], "CCSD(T)": [-11.4, -12.1, -12.5, -12.8], "range": [2.5, 2.6, 2.3, 2.0]}, "ωB97M-V_log10_chance_per_collision": [-2.0, -2.7, -3.2, -3.4], "ωB97M-V_limited_at_300_°C_by": "a saddle", "ωB97M-V_tunnelling_factor_at_the_highest_saddle": [1.0, 1.0, 1.0, 1.0]}, "doubts": ["Some of these results are doubtful; see the notes after them."], "notes_on_the_results": {"doubts": ["Its highest saddle lies below the free reactants in electronic energy, where transition-state theory overstates the rate. No barrier was sought on the way into the complex before it."]}, "run_times": ["search over shapes, conformers and spins, with the learned potential OrbMol-v2, 4 runs (5 to 16 atoms): 9 to 49 s each on 4 vCPUs (AMD EPYC, Intel Xeon).", "ωB97X-D3(BJ) relaxations and vibrations, and single points in four functionals, in PySCF, 3 runs (5 to 13 atoms): 15 to 341 s each on 4 vCPUs (AMD EPYC, Intel Xeon).", "ωB97X-D3(BJ) relaxations and vibrations, and single points in four functionals, in PySCF (16 atoms): 626 s on 8 vCPUs (AMD EPYC).", "search for a reaction's path, with the learned potential OrbMol-v2, 2 runs (21 atoms): 627 to 720 s each on 16 vCPUs (AMD EPYC).", "ωB97X-D3(BJ) saddle search and vibrations, and single points in four functionals, in PySCF (21 atoms): 2,024 s on 8 vCPUs (AMD EPYC).", "ωB97X-D3(BJ) relaxation of a complex, its vibrations, and single points in four functionals, in PySCF (21 atoms): 2,192 s on 8 vCPUs (AMD EPYC).", "CCSD(T) in a triple-zeta basis, and MP2 in that and a quadruple-zeta one, in PySCF (21 atoms): 8,832 s on 32 vCPUs (AMD EPYC).", "CCSD(T) in a triple-zeta basis, and MP2 in that and a quadruple-zeta one, in PySCF, 2 runs (8 to 13 atoms): 94 to 567 s each on 8 vCPUs (AMD EPYC, Intel Xeon).", "CCSD(T) in a triple-zeta basis, and MP2 in that and a quadruple-zeta one, in PySCF (16 atoms): 1,957 s on 16 vCPUs (AMD EPYC).", "CCSD(T) in a triple-zeta basis, and MP2 in that and a quadruple-zeta one, in PySCF (5 atoms): 7 s on 4 vCPUs (AMD EPYC)."]}